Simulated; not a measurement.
{"formula": "FrCmSe2", "space_group": "R-3m", "property": "Bader charges", "method": {"name": "r²SCAN+rVV10, with Bader's analysis of the density", "program": "our DFT code", "known_error": "In our tests on over 100 crystals, our DFT code's and VASP's mean charges of an element differed by 0.01 e in the median, and by about 0.3 e at most, in perchlorates, where our DFT code's match a calculation with all the electrons."}, "notes": ["A Bader charge is not an oxidation state: in a salt it's usually smaller, and in an alloy it also counts how the atoms share the space.", "Our own script averages the atoms' charges, and gives any maximum of the density on a bond between two like atoms of a non-metal or metalloid to those atoms.", "The values leave out spin–orbit coupling.", "The remaining notes are on the crystal's structure and ground state.", "Nearly all the compounds of Cm and Fr from which the hull is built are copies of like elements' compounds, so a missing competing phase is likelier than usual.", "The gap in r²SCAN+rVV10 is typically 20 to 30% too narrow, by our tests.", "With spin–orbit coupling a gap in r²SCAN+rVV10 is usually too narrow, so it needn't be nearer the real one than the gap without.", "r²SCAN+rVV10 can choose the wrong magnetic order, or give one to a crystal that really has none."], "structure": {"cell": {"a": 4.308, "c": 25.478}, "sites": [["Fr", "3a", 0, 0, 0], ["Cm", "3b", 0, 0, 0.5], ["Se", "6c", 0, 0, 0.2285]], "relaxed_in": "r²SCAN+rVV10", "starting_structure": "a guess, made by putting other elements into another crystal's structure, with its cell estimated from like compounds, by learned potentials and a fit to DFT's volumes"}, "values": {"mean_charges_e": {"Fr": 0.78, "Cm": 1.79, "Se": -1.28}, "mean_basin_volumes_Å3": {"Fr": 41.1, "Cm": 21.0, "Se": 37.2}}, "ground_state": {"method": "r²SCAN+rVV10", "program": "our DFT code", "energy_above_hull_meV_per_atom": 0, "magnetic_order": "antiferromagnetic"}, "run_times": {"this_property": ["Our DFT code, r²SCAN+rVV10 single point with Bader charges (8 atoms, 196 k-points, spin-polarised): 24 s on 16 vCPUs (Intel Xeon)."]}}